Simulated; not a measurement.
{"property": "segregation of a dopant, solute or vacancy to a planar fault", "host": "Si", "host_structure": "diamond-cubic", "fault": "coherent twin boundary on (1 1 1)", "guest": "Sn on a site of Si, neutral", "series": ["Guests on sites of Si at the coherent twin boundary on (1 1 1) in diamond-cubic Si"], "definition": "A segregation energy is that of the cell with the guest at a site, less that with it at the reference, 8.2 Å from the fault's middle. A negative one means that the fault binds the guest. The record is for this charge alone, which needn't be the stable one.", "method": "r²SCAN in VASP 6.6.1, with plane waves and PAW, in a fixed periodic cell of 288 sites, in which the faults lie 19 Å apart and the guest 13.3 Å from its images. The learned potential PET-MAD, which knows no charge, relaxed 24 starts, with the guest or its neighbours pushed off each site. r²SCAN relaxed every atom, from each ideal site, shaken and without symmetry. It took the PAW files Si and Sn_d, and our own optimiser moved the atoms. Any Bader charges are critic2's, on VASP's grid, and any moments are within the PAW spheres. The plane waves had a cutoff of 350 eV, with Gaussian smearing of 0.01 eV, and energies are taken to zero width. The k-mesh was 2×2×1, shifted off Γ. Each final structure was run with and without spin, unless it had closed shells and a gap of over 0.4 eV, and the lower state kept. HSE06 and PBEsol repeated the main sites as single points on r²SCAN's structures, at 350 and 350 eV. The structures were scaled by 0.999 for PBEsol, which brings the pure host to that functional's own volume. HSE06 began from r²SCAN's spin, at the one k-point (¼, ¼, ¼) and with a coarser grid for the orbitals, and its energies add r²SCAN's change from those to its own mesh and grid. There is no spin–orbit coupling, and no vibration or temperature. Neighbours are listed out to 2.87 Å, or to 1.22 times the nearest one's distance if that is more. The clean fault's and the perfect crystal's values are from smaller cells, with their own meshes and cutoffs.", "known_errors": "No segregation energy has been checked against a measurement. Wider or longer cells moved ten guests' energies by 0.003 eV (3%) on average, and at most by 0.019. A search with about three times the starts, and harder shakes, changed one of 32 cases drawn at random by over 0.01 eV: an interstitial H, by 0.08. None of those guests had a lone pair. Any checks and tests that are quoted were made in another program, our DFT code, on like cells. On 33 cases in semiconductors, the two programs' segregation energies differed on average by 0.005 eV (2%) in r²SCAN and 0.004 (2%) in HSE06, and at most by 0.04 of 1.5 eV.", "segregation_energy_on_the_site_nearest_the_fault's_middle_eV": {"r2SCAN": -0.055, "HSE06": -0.05, "PBEsol": -0.049}, "agreement": "The methods agree on the sign. They span 0.006, or 12% of their mean size.", "sites": [{"height_ang": -1.19, "segregation_energy_eV": {"r2SCAN": -0.055, "HSE06": -0.05, "PBEsol": -0.049}, "r2SCAN": {"without_the_guest": {"stacking": "hexagonal", "neighbours_ang": "3 Si at 2.356, 1 Si at 2.374"}, "neighbours_ang": "3 Si at 2.532, 1 Si at 2.547", "move_off_the_site_ang": 0.01, "bader_charge_e": 0.1, "gap_on_a_mesh_that_misses_the_band_edges_eV": 1.02}}, {"height_ang": -1.97, "segregation_energy_eV": {"r2SCAN": -0.016, "HSE06": -0.014, "PBEsol": -0.013}, "r2SCAN": {"without_the_guest": {"stacking": "cubic", "neighbours_ang": "4 Si at 2.356"}, "neighbours_ang": "3 Si at 2.532, 1 Si at 2.534", "move_off_the_site_ang": 0.01, "bader_charge_e": 0.1, "gap_on_a_mesh_that_misses_the_band_edges_eV": 1.02}}, {"height_ang": -4.33, "segregation_energy_eV": {"r2SCAN": 0.003}, "r2SCAN": {"without_the_guest": {"stacking": "cubic", "neighbours_ang": "4 Si at 2.355"}, "neighbours_ang": "4 Si at 2.528", "move_off_the_site_ang": 0.01, "bader_charge_e": 0.1, "gap_on_a_mesh_that_misses_the_band_edges_eV": 1.03}}, {"height_ang": -5.11, "segregation_energy_eV": {"r2SCAN": 0.002}, "r2SCAN": {"without_the_guest": {"stacking": "cubic", "neighbours_ang": "4 Si at 2.355"}, "neighbours_ang": "4 Si at 2.530", "move_off_the_site_ang": 0.0, "bader_charge_e": 0.1, "gap_on_a_mesh_that_misses_the_band_edges_eV": 1.02}}, {"height_ang": -7.47, "segregation_energy_eV": {"r2SCAN": 0.0}, "r2SCAN": {"without_the_guest": {"stacking": "cubic", "neighbours_ang": "4 Si at 2.355"}, "neighbours_ang": "4 Si at 2.531", "move_off_the_site_ang": 0.0, "bader_charge_e": 0.1, "gap_on_a_mesh_that_misses_the_band_edges_eV": 1.03}}, {"height_ang": 8.25, "role": "the reference", "stands_at_eV": 0.0, "r2SCAN": {"without_the_guest": {"stacking": "cubic", "neighbours_ang": "4 Si at 2.355"}, "neighbours_ang": "4 Si at 2.530", "move_off_the_site_ang": 0.0, "bader_charge_e": 0.1, "gap_on_a_mesh_that_misses_the_band_edges_eV": 1.03}}], "change_in_the_fault's_energy_for_each_percent_of_those_sites_mJ_per_m2": {"about": "It's an estimate for dilute guests spread at random, with no segregation. One part sums the energies on the 8 atomic planes of Si nearest the fault, and is uncertain by about 0.5, from the reference alone. The other is from the fault's own stress, as each per cent changes the lattice by +0.192%, taken as alike along all axes.", "r2SCAN": -0.4, "its_parts": {"from_the_sites": -1.6, "from_the_lattice": 1.3}}, "relaxation_volume_at_the_reference_from_the_cell's_pressure_r2SCAN_ang3": 11.6, "clean_fault_r2SCAN": {"energy_mJ_per_m2": 19.0, "expansion_along_the_normal_ang": 0.017, "volume_for_each_site_ang3": 20.14}, "perfect_crystal_r2SCAN": {"space_group": "Fd-3m (227)", "unstrained_cell_to_which_the_indices_refer": {"a_ang": 5.44, "b_ang": 5.44, "c_ang": 5.44, "alpha": 90.0, "beta": 90.0, "gamma": 90.0}, "bulk_modulus_at_fixed_shape_and_sites_GPa": 98, "unstrained_gap_on_its_own_denser_mesh_eV": 0.78}, "structures_r2SCAN": {"about": "The atoms are those nearest the guest, in Å from it, with z along the fault's normal.", "cell_ang": [[11.54, -6.663, 0.0], [0.0, 13.325, 0.0], [0.0, 0.0, 37.723]], "at_a_height_of_-1.19_ang": ["Sn 0.000 0.000 0.000", "Si 2.064 1.192 -0.852", "Si 0.000 -2.384 -0.852", "Si -2.065 1.192 -0.852", "Si 0.000 0.000 2.547", "Si 1.951 3.367 -0.009", "Si 1.941 -3.372 -0.009", "Si -1.951 3.367 -0.009", "Si 3.892 0.006 -0.009", "Si -1.941 -3.373 -0.009", "Si -3.892 0.006 -0.009", "Si 0.001 -2.249 -3.186", "Si -1.947 1.124 -3.186", "Si 1.948 1.124 -3.186", "Si 1.944 1.123 3.197", "Si 0.000 -2.245 3.197", "Si -1.944 1.122 3.197"], "at_the_reference": ["Sn 0.000 0.000 0.000", "Si 2.064 1.192 -0.846", "Si 0.000 -2.383 -0.846", "Si -2.064 1.191 -0.846", "Si 0.000 0.000 2.532", "Si -1.941 -3.370 -0.003", "Si 1.942 -3.370 -0.003", "Si -3.889 0.003 -0.003", "Si -1.947 3.366 -0.003", "Si 1.948 3.367 -0.003", "Si 3.890 0.004 -0.003", "Si -1.944 -1.123 3.182", "Si 1.945 -1.123 3.182", "Si 0.000 2.245 3.181", "Si 1.948 1.125 -3.181", "Si 0.000 -2.249 -3.181", "Si -1.947 1.125 -3.181"]}, "run_times": ["r²SCAN relaxation of the perfect crystal, in VASP (2 atoms): 40 s on 16 vCPUs (AMD EPYC).", "r²SCAN relaxation of a fault, with single points of it and of the perfect crystal, in VASP (24 atoms): 175 s on 32 vCPUs (Intel Xeon).", "a search of a guest's sites and forms on the learned potential PET-MAD (288 atoms): 155 s on 16 vCPUs (AMD EPYC).", "r²SCAN runs of the wide cell without a guest, in VASP, 2 runs (288 atoms): 1,058 to 2,987 s each on 32 vCPUs (AMD EPYC).", "r²SCAN relaxation and single point of a guest at one site, in VASP, 6 runs (288 atoms): 2,652 to 3,061 s each on 32 vCPUs (AMD EPYC).", "HSE06 single points on r²SCAN's structures, in VASP, 3 runs (288 atoms): 2,785 to 3,992 s each on 32 vCPUs (AMD EPYC, Intel Xeon).", "PBEsol search for the perfect crystal's volume, in VASP (2 atoms): 10 s on 16 vCPUs (Intel Xeon).", "PBEsol single points on r²SCAN's structures, in VASP, 3 runs (288 atoms): 462 to 582 s each on 32 vCPUs (AMD EPYC)."]}